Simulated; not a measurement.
{"material": "P-3m1 CaMg₂As₂(10-11) on Cmcm InPO₄(010)", "family": "junctions of semiconductors and insulators", "design": {"substrate": "InPO4", "film": "CaMg2As2", "fit": 1}, "method": "One abrupt interface between two stoichiometric slabs in vacuum, at 0 K, with the film strained to the substrate. Indices are on the axes of each space group's standard setting. Each crystal was relaxed beforehand in r²SCAN+rVV10 in VASP. The learned potential PET-MAD ranked its faces and endings, and with D3 chose the arrangement, and but for magnetic metals and some other magnets set the film's thinning and inner displacements and each slab's far face, which DFT holds as they are. r²SCAN+rVV10 in our DFT code (PAW, 480 eV, dipole correction) relaxed up to 6 Å on each side of the interface, and the same atoms of each slab alone, for up to three pairs of endings. The values are those of the pair with the highest work of separation less the cost of its two cuts, which is the potential's less what the bare slabs gain in DFT. Band edges are those of the unstrained bulk crystals in HSE06, plus any spin–orbit shift from r²SCAN in VASP, lined up by the atoms' potentials in each slab's middle, and followed to the interface along any field there.", "check_against_measurements": {"summary": "The valence offsets were compared with published measurements on 103 pairs, whatever face was measured, and the conduction offsets on 40, many of them derived from measured gaps. They were 0.91 and 0.93 eV off (root mean square). Half of the valence offsets were within 0.38 eV, but 19 missed by over 1 eV, and the worst by 3.9 eV. Sorted afterwards, those with a face that is said to be made neutral by a partly filled plane, or with a warning of a field, did no better than predicting no change, and those with a gap of over 6 eV were about 1.2 eV off. The work and the dipole are unchecked. About a fifth of the library was added after this comparison: most of its magnets, ordered alloys and semimetals, every crystal of over 24 atoms, and those with Pr, Nd or a noble gas.", "properties": {"valence offset": {"bar": "missed, with a mean error in a change of 0.92 eV, against a bar of 0.35 and 1.76 for predicting no change", "least_change_taken_as_resolved": "0.95 eV"}, "conduction offset": {"bar": "missed, with a mean error in a change of 0.70 eV, against a bar of 0.35 and 1.42 for predicting no change", "least_change_taken_as_resolved": "0.95 eV"}}}, "warnings": ["Nothing tests how far the two crystals would react in time, or whether this interface could be grown. Other faces, endings or oxygen contents can give very different values."], "caution": "Some of these results are doubtful; see the notes after them.", "substrate": {"formula": "InPO4", "space_group": "Cmcm", "lattice_lengths_A": [5.329, 7.944, 6.783], "face": "(010)", "cells_in_the_ending": 1, "outer_planes_before_relaxing": "O₂, P at 0.8 Å, In₂O₂ at 1.8 Å, O₂ at 2.2 Å", "on_the_relaxed_bare_face": "each element's outermost atom lies at a depth of 0.0 Å for O, 1.0 Å for P and 2.0 Å for In", "hse06_gap_eV": 4.53, "r2scan_rvv10_gap_without_spin_orbit_coupling_eV": 3.34, "spin_orbit_coupling_included": true, "bare_ionisation_energy_eV": 9.99, "bare_electron_affinity_eV": 5.46}, "film": {"formula": "CaMg2As2", "space_group": "P-3m1", "lattice_lengths_A": [4.335, 4.335, 7.099], "face": "(10-11)", "cells_in_the_ending": 1, "outer_planes_before_relaxing": "Mg, CaAs at 0.9 Å, As at 1.3 Å, Mg at 2.0 Å", "on_the_relaxed_bare_face": "each element's outermost atom lies at a depth of 0.0 Å for Mg, 0.4 Å for As and 0.8 Å for Ca", "note": "The lattice lengths are the unstrained crystal's, and the bare levels the strained film's.", "hse06_gap_eV": 1.84, "r2scan_rvv10_gap_without_spin_orbit_coupling_eV": 1.64, "spin_orbit_coupling_included": true, "bare_ionisation_energy_eV": 4.18, "bare_electron_affinity_eV": 2.34}, "fit": "2 cells of CaMg₂As₂(10-11) on 2 of InPO₄(010), with [1-210] along [10-1], in 72.3 Å² and 180 atoms; the film is strained by +4.5% and −0.6% in the plane and −0.6% along its normal", "values": {"valence_offset_eV": 3.55, "conduction_offset_eV": 0.87, "work_of_separation_J_per_m2": 1.0, "shortest_distance_across_A": 1.94, "interface_dipole_eV": -2.25, "alignment": "staggered (type II), with the lower conduction edge in InPO₄ and the higher valence edge in CaMg₂As₂"}, "standard_errors": {}, "definitions": {"valence_offset_eV": "The film's valence edge less the substrate's.", "conduction_offset_eV": "The film's conduction edge less the substrate's.", "work_of_separation_J_per_m2": "The energy to part the interface into two relaxed slabs, with the film still strained.", "shortest_distance_across_A": "The shortest distance between an atom of the substrate and one of the film.", "interface_dipole_eV": "How far joining raises the film's levels against the substrate's, from where a common vacuum level puts them."}, "search": ["the learned potential PET-MAD, with D3's dispersion, relaxed 32 placings, and has a work of separation of 1.02 J/m² for this one", "InPO₄ ends, before relaxing and in one cell of its face, in O₂, P at 0.8 Å, In₂O₂ at 1.8 Å, O₂ at 2.2 Å", "CaMg₂As₂ ends, before relaxing and in one cell of its face, in Mg, CaAs at 0.9 Å, As at 1.3 Å, Mg at 2.0 Å"], "other_endings": [], "bonding": "shortest distance across 1.94 Å (Mg–O, the film's atom first); contacts within 1.17 times their covalent radii and 0.7 Å of both atoms' shortest: Mg–O 2.8 per nm² at 1.94–2.00 Å, Ca–O 2.8 per nm² at 2.24–2.62 Å, As–In 1.4 per nm² at 2.75 Å", "structure": {"cell_A": [[5.329, 6.783, 0.0], [-5.329, 6.783, 0.0], [0.0, 0.0, 51.84]], "symbols": "O O P O O In In O O P O O O O P O O In In O O P O O O O P O O In In O O P O O O O P O O In In O O P O O O O P O O In In O O P O O O O P O O In In O O P O O O O P O O In In O O P O O O O P O O In In O O P O O O O P O O In In O O P O O O O P O O In In O O P O O Mg As Ca As Mg Mg As Ca As Mg Mg As Ca As Mg Mg As Ca As Mg Mg As Ca As Mg Mg As Ca As Mg Mg As Ca As Mg Mg As Ca As Mg Mg As Ca As Mg Mg As Ca As Mg Mg As Ca As Mg Mg As Ca As Mg", "substrate_atoms": 120, "positions_from_the_learned_potential_A": [[-1.93, 10.57, 6.52], [3.39, 6.38, 6.52], [2.89, 5.09, 7.15], [1.31, 5.08, 7.41], [3.7, 5.09, 8.52], [-0.27, 3.43, 8.06], [5.05, 6.75, 8.06], [-1.52, 8.48, 8.26], [1.2, 1.69, 8.21], [-2.83, 8.48, 9.14], [-2.78, 9.76, 9.94], [-2.78, 7.2, 9.94], [0.04, 3.78, 10.1], [0.04, 6.4, 10.1], [0.01, 5.09, 10.86], [-1.27, 11.87, 11.77], [1.27, 5.09, 11.77], [-2.66, 10.17, 12.0], [-2.66, 6.78, 12.0], [1.27, 1.7, 12.24], [-1.27, 8.48, 12.24], [-0.0, 1.7, 13.15], [0.0, 2.99, 13.93], [0.0, 0.41, 13.93], [2.66, 3.8, 14.04], [2.66, 6.38, 14.04], [2.66, 5.09, 14.83], [1.39, 5.09, 15.74], [3.94, 5.09, 15.74], [-0.0, 3.39, 15.97], [0.0, 0.0, 15.97], [-1.39, 8.48, 16.21], [-3.94, 8.48, 16.21], [-2.66, 8.48, 17.12], [-2.66, 9.77, 17.9], [-2.66, 7.19, 17.9], [0.0, 3.8, 18.02], [-0.0, 6.38, 18.02], [0.0, 5.09, 18.8], [-1.27, 11.87, 19.71], [1.27, 5.09, 19.71], [-2.66, 10.17, 19.95], [-2.66, 6.78, 19.95], [1.27, 1.7, 20.18], [-1.27, 8.48, 20.18], [0.0, 1.74, 21.04], [0.02, 3.11, 21.69], [0.0, 0.46, 21.85], [2.72, 3.9, 22.1], [2.59, 6.45, 22.02], [2.57, 5.21, 22.87], [1.27, 5.21, 23.75], [3.87, 5.26, 23.85], [-0.33, 3.64, 23.63], [0.12, 0.2, 23.87], [-1.65, 8.56, 24.2], [1.19, 2.26, 24.04], [-3.01, 8.67, 25.05], [-2.73, 9.68, 26.1], [-3.61, 7.28, 25.49], [-1.93, 3.79, 6.52], [-1.94, 6.38, 6.52], [-2.44, 5.09, 7.15], [1.31, 11.87, 7.41], [-1.63, 5.09, 8.52], [-0.27, 10.21, 8.06], [-0.28, 6.75, 8.06], [3.81, 8.48, 8.26], [1.2, 8.48, 8.21], [2.5, 8.48, 9.14], [2.55, 9.76, 9.94], [2.55, 7.2, 9.94], [0.04, 10.56, 10.1], [0.04, 13.18, 10.1], [0.01, 11.87, 10.86], [-1.27, 5.09, 11.77], [1.27, 11.87, 11.77], [2.66, 10.17, 12.0], [2.66, 6.78, 12.0], [1.27, 8.48, 12.24], [-1.27, 1.7, 12.24], [0.0, 8.48, 13.15], [-0.0, 9.77, 13.93], [-0.0, 7.19, 13.93], [-2.66, 3.8, 14.04], [-2.66, 6.38, 14.04], [-2.66, 5.09, 14.83], [-3.94, 5.09, 15.74], [-1.39, 5.09, 15.74], [-0.0, 10.17, 15.97], [0.0, 6.78, 15.97], [3.94, 8.48, 16.21], [1.39, 8.48, 16.21], [2.66, 8.48, 17.12], [2.66, 9.77, 17.9], [2.66, 7.19, 17.9], [-0.0, 10.58, 18.02], [-0.0, 13.16, 18.02], [0.0, 11.87, 18.8], [-1.27, 5.09, 19.71], [1.27, 11.87, 19.71], [2.66, 10.17, 19.95], [2.66, 6.78, 19.95], [1.27, 8.48, 20.18], [-1.27, 1.7, 20.18], [0.0, 8.54, 21.1], [0.03, 9.97, 21.67], [-0.03, 7.47, 22.17], [-2.6, 3.93, 22.05], [-2.82, 6.51, 22.01], [-2.77, 5.24, 22.8], [1.24, 11.92, 23.68], [-1.52, 5.37, 23.73], [-0.29, 10.26, 23.65], [-0.11, 6.95, 24.37], [3.8, 8.38, 23.63], [1.32, 8.94, 24.29], [2.81, 8.74, 24.77], [-1.85, 3.26, 25.29], [2.79, 7.58, 25.73], [0.22, 5.7, 45.32], [2.62, 6.56, 44.93], [-2.18, 10.26, 44.55], [-1.76, 7.23, 44.41], [0.57, 8.15, 43.58], [2.96, 6.33, 42.33], [2.72, 3.79, 41.61], [-2.11, 7.49, 41.33], [1.02, 7.83, 41.02], [0.76, 5.31, 40.34], [-2.22, 10.28, 39.02], [-2.48, 7.75, 38.3], [0.66, 8.08, 38.03], [1.14, 5.02, 37.76], [3.55, 5.89, 37.04], [-2.1, 7.47, 35.72], [0.31, 8.33, 35.01], [0.79, 5.27, 34.73], [3.93, 5.61, 34.46], [-1.66, 9.86, 33.74], [0.69, 8.05, 32.42], [0.4, 5.56, 31.61], [3.56, 5.87, 31.46], [-1.28, 9.56, 31.16], [-1.54, 7.06, 30.56], [0.96, 5.13, 28.95], [3.39, 6.06, 28.61], [-1.66, 9.94, 28.05], [-0.72, 6.55, 27.03], [1.64, 7.57, 27.3], [2.89, 9.09, 45.32], [-0.04, 3.17, 44.93], [-4.85, 6.87, 44.55], [0.9, 10.62, 44.41], [-2.09, 4.75, 43.58], [0.3, 2.94, 42.33], [0.05, 0.4, 41.61], [0.55, 10.88, 41.33], [-1.64, 4.44, 41.02], [3.42, 8.7, 40.34], [-4.89, 6.89, 39.02], [0.18, 11.14, 38.3], [-2.0, 4.69, 38.03], [3.81, 8.42, 37.76], [0.88, 2.5, 37.04], [0.57, 10.86, 35.72], [-2.36, 4.94, 35.01], [3.45, 8.66, 34.73], [1.27, 2.22, 34.46], [-4.32, 6.47, 33.74], [-1.97, 4.66, 32.42], [3.08, 8.92, 31.84], [0.89, 2.47, 31.39], [-3.91, 6.2, 31.14], [1.11, 10.47, 30.44], [3.51, 8.63, 29.31], [0.48, 2.63, 28.5], [-4.34, 6.52, 27.85], [1.46, 10.17, 27.94], [-1.47, 3.99, 27.1]], "relaxed_positions_A": [[-1.93, 10.57, 6.52], [3.39, 6.38, 6.52], [2.89, 5.09, 7.15], [1.31, 5.08, 7.41], [3.7, 5.09, 8.52], [-0.27, 3.43, 8.06], [5.05, 6.75, 8.06], [-1.52, 8.48, 8.26], [1.2, 1.69, 8.21], [-2.83, 8.48, 9.14], [-2.78, 9.76, 9.94], [-2.78, 7.2, 9.94], [0.04, 3.78, 10.1], [0.04, 6.4, 10.1], [0.01, 5.09, 10.86], [-1.27, 11.87, 11.77], [1.27, 5.09, 11.77], [-2.66, 10.17, 12.0], [-2.66, 6.78, 12.0], [1.27, 1.7, 12.24], [-1.27, 8.48, 12.24], [0.0, 1.7, 13.15], [0.0, 2.99, 13.93], [0.0, 0.41, 13.93], [2.66, 3.8, 14.04], [2.66, 6.38, 14.04], [2.66, 5.09, 14.83], [1.39, 5.09, 15.74], [3.94, 5.09, 15.74], [0.0, 3.39, 15.97], [0.0, 0.0, 15.97], [-1.39, 8.48, 16.21], [-3.94, 8.48, 16.21], [-2.66, 8.48, 17.12], [-2.66, 9.77, 17.9], [-2.66, 7.19, 17.9], [0.0, 3.8, 18.02], [0.0, 6.38, 18.02], [0.0, 5.09, 18.8], [-1.27, 11.87, 19.71], [1.27, 5.09, 19.71], [-2.66, 10.17, 19.95], [-2.66, 6.78, 19.95], [1.27, 1.7, 20.18], [-1.27, 8.48, 20.18], [0.0, 1.74, 21.06], [0.01, 3.11, 21.71], [0.02, 0.46, 21.87], [2.69, 3.89, 22.05], [2.61, 6.44, 21.99], [2.58, 5.19, 22.83], [1.28, 5.2, 23.72], [3.86, 5.23, 23.8], [-0.29, 3.62, 23.67], [0.1, 0.18, 23.91], [-1.64, 8.53, 24.17], [1.21, 2.25, 24.03], [-2.98, 8.65, 25.04], [-2.67, 9.69, 26.07], [-3.58, 7.27, 25.49], [-1.93, 3.79, 6.52], [-1.94, 6.38, 6.52], [-2.44, 5.09, 7.15], [1.31, 11.87, 7.41], [-1.63, 5.09, 8.52], [-0.27, 10.21, 8.06], [-0.28, 6.75, 8.06], [3.81, 8.48, 8.26], [1.2, 8.48, 8.21], [2.5, 8.48, 9.14], [2.55, 9.76, 9.94], [2.55, 7.2, 9.94], [0.04, 10.56, 10.1], [0.04, 13.18, 10.1], [0.01, 11.87, 10.86], [-1.27, 5.09, 11.77], [1.27, 11.87, 11.77], [2.66, 10.17, 12.0], [2.66, 6.78, 12.0], [1.27, 8.48, 12.24], [-1.27, 1.7, 12.24], [0.0, 8.48, 13.15], [0.0, 9.77, 13.93], [0.0, 7.19, 13.93], [-2.66, 3.8, 14.04], [-2.66, 6.38, 14.04], [-2.66, 5.09, 14.83], [-3.94, 5.09, 15.74], [-1.39, 5.09, 15.74], [0.0, 10.17, 15.97], [0.0, 6.78, 15.97], [3.94, 8.48, 16.21], [1.39, 8.48, 16.21], [2.66, 8.48, 17.12], [2.66, 9.77, 17.9], [2.66, 7.19, 17.9], [0.0, 10.58, 18.02], [0.0, 13.16, 18.02], [0.0, 11.87, 18.8], [-1.27, 5.09, 19.71], [1.27, 11.87, 19.71], [2.66, 10.17, 19.95], [2.66, 6.78, 19.95], [1.27, 8.48, 20.18], [-1.27, 1.7, 20.18], [0.0, 8.53, 21.12], [0.01, 9.94, 21.72], [-0.02, 7.42, 22.14], [-2.62, 3.92, 22.01], [-2.81, 6.5, 21.98], [-2.77, 5.22, 22.78], [1.25, 11.92, 23.65], [-1.5, 5.34, 23.69], [-0.26, 10.25, 23.72], [-0.1, 6.93, 24.39], [3.82, 8.38, 23.63], [1.34, 8.91, 24.27], [2.82, 8.73, 24.77], [-1.85, 3.26, 25.27], [2.8, 7.57, 25.73], [0.24, 5.68, 45.3], [2.65, 6.54, 44.91], [-2.16, 10.24, 44.53], [-1.74, 7.22, 44.39], [0.6, 8.13, 43.56], [2.98, 6.32, 42.31], [2.74, 3.77, 41.59], [-2.09, 7.47, 41.31], [1.04, 7.81, 41.0], [0.78, 5.29, 40.32], [-2.2, 10.26, 39.0], [-2.46, 7.73, 38.28], [0.69, 8.06, 38.01], [1.17, 5.01, 37.74], [3.57, 5.87, 37.02], [-2.08, 7.45, 35.7], [0.33, 8.32, 34.98], [0.81, 5.26, 34.71], [3.95, 5.59, 34.44], [-1.64, 9.85, 33.72], [0.71, 8.04, 32.4], [0.42, 5.54, 31.57], [3.59, 5.85, 31.44], [-1.26, 9.55, 31.13], [-1.53, 7.05, 30.57], [0.99, 5.12, 28.94], [3.41, 6.05, 28.55], [-1.64, 9.92, 28.04], [-0.72, 6.56, 27.04], [1.66, 7.57, 27.3], [2.91, 9.07, 45.3], [-0.02, 3.15, 44.91], [-4.82, 6.85, 44.53], [0.92, 10.61, 44.39], [-2.07, 4.74, 43.56], [0.32, 2.92, 42.31], [0.07, 0.38, 41.59], [0.57, 10.86, 41.31], [-1.62, 4.42, 41.0], [3.44, 8.68, 40.32], [-4.86, 6.87, 39.0], [0.2, 11.12, 38.28], [-1.98, 4.67, 38.01], [3.83, 8.4, 37.74], [0.9, 2.48, 37.02], [0.59, 10.85, 35.7], [-2.34, 4.92, 34.98], [3.47, 8.65, 34.71], [1.29, 2.2, 34.44], [-4.3, 6.46, 33.72], [-1.95, 4.65, 32.4], [3.09, 8.91, 31.78], [0.92, 2.45, 31.38], [-3.89, 6.17, 31.1], [1.13, 10.44, 30.42], [3.56, 8.6, 29.27], [0.51, 2.63, 28.42], [-4.31, 6.5, 27.89], [1.47, 10.16, 27.89], [-1.44, 3.98, 27.09]], "largest_force_eV_per_A": 0.039}, "notes_on_the_results": {"warnings": ["The slab of InPO₄ carries a field, by which its levels are put 0.15 eV lower at the interface than in its middle. The values are less sure for that."]}, "run_times": ["structure search with the learned potential PET-MAD and D3 (180 atoms): 752 s on 16 vCPUs (AMD EPYC).", "r²SCAN+rVV10 potentials and edges of a bulk crystal in our DFT code, 2 runs (5 to 12 atoms): 8 s each on 16 vCPUs (AMD EPYC).", "HSE06 band edges of a bulk crystal in our DFT code, 2 runs (5 to 12 atoms): 8 to 18 s each on 16 vCPUs (AMD EPYC).", "r²SCAN+rVV10 relaxation of a slab in our DFT code, 3 runs (60 to 180 atoms): 54 to 394 s each on 16 vCPUs (Intel Xeon).", "r²SCAN+rVV10 single point of a slab in our DFT code, 3 runs (60 to 180 atoms): 123 to 428 s each on 16 vCPUs (Intel Xeon)."]}